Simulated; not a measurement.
{"formula": "Fr2Pt3O8", "space_group": "C2/m", "property": "magnetic ground state among collinear orders", "method": {"name": "r²SCAN", "program": "dft", "known_error": "On oxides and halides that come out as metals without a U in our tests, it told rightly whether a magnet has a net moment or is an antiferromagnet in 25 of 44, and gave moments to 32 of 38 that have no magnetic order."}, "notes": ["The moments are spins alone, and a site's is that within a sphere whose radius is about 0.4 of its atom's shortest bond.", "A label such as Pt1 counts that element's sites, in the structure's order.", "The values with spin–orbit coupling rest on a further run, with no atom moved and the spins started along c. All the others leave it out.", "Nearly all the compounds of Fr from which the hull is built are copies of like elements' compounds, so a missing competing phase is likelier than usual.", "The ground state's band edges weren't searched for again with spin–orbit coupling, so its gap with that may be too wide. The ground state's two gaps alone don't show whether spin–orbit coupling has inverted the bands.", "Without a U, r²SCAN can turn an insulating oxide or halide with moments into a metal.", "r²SCAN can give a metal moments that are too large, or that the real one lacks, and can choose the wrong order."], "caution": "Some of these results are doubtful; see the notes after them.", "structure": {"cell": {"a": 14.568, "b": 6.253, "c": 5.327, "beta": 107.85}, "sites": [["Fr", "4i", 0.2729, 0, 0.8053], ["Pt", "2a", 0, 0, 0], ["Pt", "4h", 0, 0.2553, 0.5], ["O", "4i", 0.072, 0, 0.3952], ["O", "4i", 0.423, 0, 0.552], ["O", "8j", 0.0731, 0.2221, 0.8778]], "relaxed_in": "r²SCAN", "starting_structure": "a guess, made by putting other elements into another crystal's structure, with its cell estimated from like compounds, by learned potentials and a fit to DFT's volumes"}, "values": {"magnetic_order": "antiferromagnetic", "kind_of_order_is_decided_in_this_method": false, "net_moment_μB_per_formula_unit": 0.0, "site_moments_μB": {"Pt1": [0.22, -0.22], "Pt2": [0.2, -0.2], "O2": [0.13, -0.13], "O3": [0.2, -0.2]}, "with_spin_orbit": {"sizes_of_spin_moments_μB": {"Pt": 0.2, "O": {"from": 0.0, "to": 0.19}}}, "without_it_on_the_same_k_points": {"sizes_of_spin_moments_μB": {"Pt": 0.21, "O": {"from": 0.0, "to": 0.2}}}, "list_of_orders": [{"order": "the ground state's order (spins opposed in none of the Pt2–Pt2 pairs at 3.06 Å, none of the Pt1–Pt2 pairs at 3.10 Å, none of the Pt1–Pt1 pairs at 5.33 Å and all of the Pt1–Pt2 pairs at 7.11 Å)", "energy_meV_per_magnetic_atom": -1.7}, {"order": "parallel spins", "energy_meV_per_magnetic_atom": 0}, {"order": "spins opposed in all of the Pt1–Pt1 pairs at 5.33 Å (0.2 μB on only 1/3 of the Pt)", "energy_meV_per_magnetic_atom": 8.4}, {"order": "spins opposed in all of the Pt2–Pt2 pairs at 3.06 Å, none of the Pt1–Pt2 pairs at 3.10 Å, none of the Pt1–Pt1 pairs at 5.33 Å and half of the Pt1–Pt2 pairs at 7.11 Å (0.2 μB on only 1/3 of the Pt)", "energy_meV_per_magnetic_atom": 25}]}, "ground_state": {"method": "r²SCAN", "program": "dft", "energy_above_hull_meV_per_atom": 8}, "notes_on_the_results": {"notes": ["By their coarse meshes of k-points, the list's energies can be several meV off.", "The magnetic order is undecided, since the lowest states are too close to rank with confidence. One of them has a net moment of 2.0 μB per formula unit, and the values are for another. Spins are parallel out to 6.25 Å, and opposed in all of the Pt1–Pt2 pairs at 7.11 Å and in all of the Pt2–Pt2 pairs at 7.28 Å. The spins form alternating (100) layers, 6.9 Å apart.", "This is the lowest state found from 15 collinear starts. The list's distances and energies, per Pt, are from rougher runs with fewer k-points, on the structure relaxed from parallel spins. With the full k-points, and relaxed only where that promised a gain, this state lies 1.6 meV per Pt below parallel spins. Relaxing this order promised next to no gain, so its structure is the one to which the parallel start relaxed. The list leaves out further states, from +25 up."]}}